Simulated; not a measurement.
{"series": "The size of an interstitial Ta in crystals with a gap, at the charge 0", "what_changes": "the host", "about": "These values are gathered from the members' own records, and the series may have further members that aren't given here. A pair of members is compared in the methods that have both. The methods disagree on it if two put it in opposite orders, each by more than any stated margin, and it's otherwise too close to tell if one is within that margin. Signs are counted likewise. A percentage is null where the mean size is within the margin. Agreement between methods doesn't show that they're right.", "quantities": [{"quantity": "the relaxation volume, in Å³", "methods_and_checks": ["Plane-wave PAW DFT, from supercells' stresses, with each method on its own lattice. Against measurements, and as a share of their mean size, HSE06 missed the volumes of 12 dopants in Si, Ge, GaAs and diamond by 20% on average, the pressure shifts of 16 levels in Si, Ge, GaAs and InP by 19%, and the traceless dipoles of 6 defects in Si and diamond by 26%, with every clear sign right. Most of those levels' shifts are largely the band's own. No other host was checked, and so no oxide or nitride."], "members": [{"member": "monoclinic HfO2", "HSE06": 12.8, "DD-r²SCAN": 14.3, "r²SCAN": 14.4}, {"member": "silicon", "HSE06": 6.4, "DD-r²SCAN": 6.5, "r²SCAN": 6.3}, {"member": "zinc-blende GaAs", "HSE06": 12.1, "DD-r²SCAN": 13.2, "r²SCAN": 13.7}, {"member": "β-Si3N4", "HSE06": 3.8, "DD-r²SCAN": 3.9, "r²SCAN": 4.3}], "agreement": {"margin": 0.7, "all methods": {"on_each_member's_sign": {"agree": 4, "disagree": 0}, "on_each_pair's_order": {"agree": 5, "disagree": 0, "too_close_to_tell": 1}}, "DD-r²SCAN against HSE06": {"on_each_member's_sign": {"agree": 4, "disagree": 0}, "on_each_pair's_order": {"agree": 5, "disagree": 0, "too_close_to_tell": 1}, "mean_difference": 0.7, "mean_absolute_difference_as_percent_of_the_mean_size": 8.0, "mean_absolute_difference_in_changes_between_members_as_percent_of_their_mean_size": 15.9}, "r²SCAN against HSE06": {"on_each_member's_sign": {"agree": 4, "disagree": 0}, "on_each_pair's_order": {"agree": 5, "disagree": 0, "too_close_to_tell": 1}, "mean_difference": 0.9, "mean_absolute_difference_as_percent_of_the_mean_size": 10.8, "mean_absolute_difference_in_changes_between_members_as_percent_of_their_mean_size": 19.0}}}]}